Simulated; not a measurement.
{"formula": "LiTa4O8", "space_group": "Cm", "property": "Bader charges", "method": {"name": "r²SCAN, with Bader's analysis of the density", "program": "our DFT code", "known_error": "In our tests on over 100 crystals, our DFT code's and VASP's mean charges of an element differed by 0.01 e in the median, and by about 0.3 e at most, in perchlorates, where our DFT code's match a calculation with all the electrons."}, "notes": ["Sites are numbered by element in the order of the structure's list, and are given only where an element's atoms differ by 0.05 e or more.", "A Bader charge is not an oxidation state: in a salt it's usually smaller, and in an alloy it also counts how the atoms share the space.", "Our own script averages the atoms' charges, and gives any maximum of the density on a bond between two like atoms of a non-metal or metalloid to those atoms.", "Electrons between the atoms, as in an electride, count as an atom's unless the density has a maximum there.", "The values leave out spin–orbit coupling."], "caution": "The crystal's structure or ground state is in some doubt; see the notes after the results.", "structure": {"cell": {"a": 9.602, "b": 10.174, "c": 9.582, "beta": 95.62}, "sites": [["Li", "2a", 0, 0, 0], ["Li", "2a", 0.2562, 0, 0.1681], ["Li", "2a", 0.6088, 0, 0.5346], ["Ta", "2a", 0.0241, 0, 0.4812], ["Ta", "2a", 0.2314, 0, 0.6887], ["Ta", "2a", 0.5275, 0, -0.0173], ["Ta", "2a", 0.7293, 0, 0.1859], ["Ta", "4b", 0.0074, 0.2166, 0.7052], ["Ta", "4b", 0.0165, 0.2796, 0.1986], ["Ta", "4b", 0.2402, 0.2799, 0.971], ["Ta", "4b", 0.2491, 0.2159, 0.4652], ["O", "4b", 0.0815, 0.3617, 0.8501], ["O", "4b", 0.084, 0.1359, 0.3501], ["O", "4b", 0.1268, 0.3137, 0.5834], ["O", "4b", 0.1283, 0.1634, 0.0849], ["O", "4b", 0.1733, 0.3642, 0.3222], ["O", "4b", 0.1725, 0.136, 0.8195], ["O", "4b", 0.3657, 0.366, 0.1261], ["O", "4b", 0.3633, 0.1363, 0.6312], ["O", "4b", 0.3767, 0.1646, 0.3295], ["O", "4b", 0.3802, 0.3344, 0.841], ["O", "4b", 0.391, 0.1337, 0.0443], ["O", "4b", 0.393, 0.3629, 0.5382]], "relaxed_in": "r²SCAN", "starting_structure": "a guess, made by putting other elements into another crystal's structure, and relaxing or resizing it with learned potentials"}, "values": {"mean_charges_e": {"Li": 0.93, "Ta": 2.34, "O": -1.29}, "charges_of_unlike_sites_e": {"Ta1": 1.71, "Ta2": 1.69, "Ta3": 1.67, "Ta4": 1.61, "Ta5": 2.75, "Ta6": 2.61, "Ta7": 2.61, "Ta8": 2.74, "O1": -1.27, "O2": -1.29, "O3": -1.29, "O4": -1.3, "O5": -1.3, "O6": -1.29, "O7": -1.31, "O8": -1.28, "O9": -1.26, "O10": -1.25, "O11": -1.31, "O12": -1.28}, "mean_basin_volumes_Å3": {"Li": 3.9, "Ta": 11.7, "O": 13.1}}, "ground_state": {"method": "r²SCAN", "program": "our DFT code", "energy_above_hull_meV_per_atom": 0, "magnetic_order": "none"}, "notes_on_the_results": {"notes": ["The remaining notes are on the crystal's structure and ground state.", "The crystal's relaxation moved far from the starting structure.", "The ground state's Fermi level lies about 0.7 eV above a gap of about 1.1 eV, with 3 electrons between them for every 39 atoms."]}, "run_times": {"this_property": ["Our DFT code, r²SCAN single point with Bader charges (39 atoms, 192 k-points): 1.8 min on 16 vCPUs (AMD EPYC)."]}}